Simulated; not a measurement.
{"series": "Adsorption of single atoms on α-cristobalite SiO₂(101) with 4.9 Cl per nm²", "what_changes": "the element", "about": "These values are gathered from the members' own records, and the series may have further members that aren't given here. A pair of members is compared in the methods that have both. The methods disagree on it if two put it in opposite orders, each by more than any stated margin, and it's otherwise too close to tell if one is within that margin. Signs are counted likewise. A percentage is null where the mean size is within the margin. Agreement between methods doesn't show that they're right.", "quantities": [{"quantity": "adsorption energy, in eV", "methods_and_checks": ["Plane-wave PAW DFT, with one adsorbate in a periodic slab's cell. A learned potential proposed the poses, r²SCAN+rVV10 relaxed the best, and the other functionals took its lowest structure, which they relaxed again on metals and left as it was elsewhere, so another form may be lower in them. Each value is for the lowest structure found in which the adsorbate stays whole, counted from the clean slab and the free adsorbate, and is negative for binding. A member that reacted in every start, or in effect in its lowest structure, is missing. Reactions weren't searched for and no barrier was calculated, so a member with no remark on a lower product may be only metastable too. Members can also differ in their cell, as each one's coverage shows, and unlike surfaces in their slab's thickness and in how fully they're ended."], "members": [{"member": "H", "note": "0.6 per nm²; no bond to the surface; its class is unchecked against measurements", "r²SCAN+rVV10": -0.07, "rev-vdW-DF2": -0.07, "RPBE-D3": -0.03, "HSE06-D3": -0.03, "ωB97M-V": 0.03}, {"member": "N", "note": "0.6 per nm²; no bond to the surface; the search also met a lower product of a reaction, at -1.43 eV in r²SCAN+rVV10; its class is unchecked against measurements", "r²SCAN+rVV10": -0.12, "rev-vdW-DF2": -0.11, "RPBE-D3": -0.08, "HSE06-D3": -0.09, "ωB97M-V": -0.11}, {"member": "O", "note": "0.6 per nm²; O bonded to the surface's Si at 1.65 Å, with 1 Si–O bond of the slab opened, reaching below the outermost atoms; the search also met a lower product of a reaction, at -2.68 eV in r²SCAN+rVV10; its class is unchecked against measurements", "r²SCAN+rVV10": -0.9, "rev-vdW-DF2": -1.28, "RPBE-D3": -0.89, "HSE06-D3": -0.66, "ωB97M-V": -0.77}, {"member": "F", "note": "0.6 per nm²; F partly bonded to the surface's Cl at 2.19 Å; the search also met a lower product of a reaction, at -2.34 eV in r²SCAN+rVV10; its class is unchecked against measurements", "r²SCAN+rVV10": -0.66, "rev-vdW-DF2": -0.92, "RPBE-D3": -0.63, "HSE06-D3": -0.38, "ωB97M-V": -0.35}, {"member": "Cl", "note": "0.6 per nm²; Cl partly bonded to the surface's Cl at 2.77 Å; its class is unchecked against measurements", "r²SCAN+rVV10": -0.39, "rev-vdW-DF2": -0.44, "RPBE-D3": -0.3, "HSE06-D3": -0.31, "ωB97M-V": -0.19}], "agreement": {"margin": 0.05, "all methods": {"on_each_member's_sign": {"agree": 4, "disagree": 0, "too_close_to_tell": 1}, "on_each_pair's_order": {"agree": 9, "disagree": 0, "too_close_to_tell": 1}}, "rev-vdW-DF2 against r²SCAN+rVV10": {"on_each_member's_sign": {"agree": 5, "disagree": 0}, "on_each_pair's_order": {"agree": 9, "disagree": 0, "too_close_to_tell": 1}, "mean_difference": -0.136, "mean_absolute_difference_as_percent_of_the_mean_size": 32.7, "mean_absolute_difference_in_changes_between_members_as_percent_of_their_mean_size": 47.3}, "RPBE-D3 against r²SCAN+rVV10": {"on_each_member's_sign": {"agree": 4, "disagree": 0, "too_close_to_tell": 1}, "on_each_pair's_order": {"agree": 9, "disagree": 0, "too_close_to_tell": 1}, "mean_difference": 0.042, "mean_absolute_difference_as_percent_of_the_mean_size": 9.8, "mean_absolute_difference_in_changes_between_members_as_percent_of_their_mean_size": 7.7}, "HSE06-D3 against r²SCAN+rVV10": {"on_each_member's_sign": {"agree": 4, "disagree": 0, "too_close_to_tell": 1}, "on_each_pair's_order": {"agree": 9, "disagree": 0, "too_close_to_tell": 1}, "mean_difference": 0.134, "mean_absolute_difference_as_percent_of_the_mean_size": 31.3, "mean_absolute_difference_in_changes_between_members_as_percent_of_their_mean_size": 31.8}, "ωB97M-V against r²SCAN+rVV10": {"on_each_member's_sign": {"agree": 4, "disagree": 0, "too_close_to_tell": 1}, "on_each_pair's_order": {"agree": 9, "disagree": 0, "too_close_to_tell": 1}, "mean_difference": 0.15, "mean_absolute_difference_as_percent_of_the_mean_size": 35.0, "mean_absolute_difference_in_changes_between_members_as_percent_of_their_mean_size": 31.8}}}]}